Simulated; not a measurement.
{"material": "amorphous La₅₀Si₂₈Al₂₂ oxide", "family": "silicate, aluminate and oxynitride glasses", "design": {"Al": 22, "Mg": 0, "Sr": 0, "La": 50, "Y": 0, "Sc": 0, "Ta": 0, "Ti": 0, "nitrogen": 0}, "nominal_atomic_percent": {"La": 18.94, "Si": 10.61, "Al": 8.33, "O": 62.12}, "method": "One small cell of this glass, which a learned potential quenched from the melt. r²SCAN in the DFT code relaxed the atoms without spin, in a cell whose volume the potential had set, and HSE06 was run on the result. A gap lies between a cell's highest filled and lowest empty levels at Γ, so tail and defect states count. The formation energy is from the elements' crystals and O₂ and N₂ molecules, with no correction. The quench is many orders of magnitude faster than any real melt's, and the glass has no hydrogen or pores, so a deposited film may be denser or lighter. This composition may crystallise or unmix when it is really melted.", "check_against_measurements": "None of these values has been checked against measurements.", "atoms_in_the_cell": {"Al": 7, "La": 15, "O": 51, "Si": 9}, "shows_crystalline_order": false, "formation_energy_ev_per_atom": -3.382, "r2scan_gap_ev": 4.373, "hse06_gap_ev": 5.525, "relaxation": {"converged": true, "steps": 9, "energy_change_ev": -0.153, "largest_force_left_ev_per_angstrom": 0.031}, "structure_from_the_learned_potential": {"cubic_cell_side_angstrom": 10.614, "positions_angstrom": {"Al": [[3.63, 2.327, 4.524], [3.995, 4.785, 6.788], [4.237, 2.637, 1.312], [8.872, 9.011, 6.649], [4.689, 7.007, 4.772], [5.84, 7.244, 9.061], [3.048, 4.868, 9.499]], "La": [[9.255, 8.616, 0.316], [2.773, 7.903, 8.145], [4.956, 9.854, 5.901], [0.904, 8.342, 3.853], [0.42, 1.207, 2.847], [6.956, 2.989, 3.046], [2.469, 4.752, 2.94], [5.2, 7.456, 1.751], [8.061, 1.673, 6.247], [5.801, 10.498, 10.137], [0.904, 4.048, 6.515], [6.333, 4.03, 9.853], [7.842, 9.421, 3.733], [10.484, 4.364, 10.333], [1.793, 1.219, 9.334]], "O": [[6.174, 5.895, 4.043], [5.007, 8.6, 8.225], [7.323, 9.791, 6.29], [5.283, 5.859, 6.27], [0.799, 1.797, 7.057], [6.753, 5.205, 1.28], [0.495, 5.312, 4.382], [6.501, 8.215, 10.401], [7.241, 1.067, 4.3], [5.827, 2.207, 0.718], [2.194, 9.866, 2.605], [2.657, 5.512, 7.659], [9.87, 9.536, 2.401], [8.681, 1.793, 1.934], [8.997, 7.776, 7.89], [1.721, 3.533, 9.116], [1.773, 10.044, 7.515], [5.615, 8.459, 4.195], [3.635, 4.002, 0.41], [3.517, 7.942, 5.85], [4.889, 9.89, 1.696], [9.701, 5.132, 7.983], [4.644, 5.952, 9.419], [7.76, 7.53, 2.181], [1.194, 7.02, 1.893], [0.244, 3.891, 2.175], [3.27, 3.992, 5.423], [4.512, 3.609, 8.031], [3.326, 7.958, 0.337], [9.171, 6.126, 0.564], [1.977, 2.497, 3.881], [3.176, 1.218, 1.26], [9.775, 10.47, 7.085], [6.414, 1.818, 7.986], [9.462, 8.469, 5.086], [0.868, 8.439, 10.173], [1.799, 5.989, 10.191], [7.959, 6.008, 6.15], [8.508, 2.941, 10.125], [4.084, 1.038, 8.73], [0.814, 10.581, 4.993], [8.178, 0.205, 10.436], [9.668, 3.088, 4.523], [10.572, 1.48, 0.19], [4.047, 0.638, 3.849], [7.184, 6.071, 8.633], [3.63, 6.62, 3.415], [4.465, 3.132, 3.025], [4.393, 1.687, 6.141], [6.844, 3.706, 5.471], [8.686, 5.069, 3.025]], "Si": [[8.918, 1.576, 0.339], [10.074, 4.338, 3.554], [8.524, 6.226, 7.681], [6.664, 5.307, 5.448], [1.807, 7.419, 0.449], [4.831, 2.034, 7.674], [8.093, 5.992, 1.779], [0.688, 0.224, 6.572], [3.597, 0.022, 2.388]]}}, "structure_relaxed_by_dft": {"cubic_cell_side_angstrom": 10.614, "positions_angstrom": {"Al": [[3.636, 2.355, 4.535], [4.043, 4.807, 6.834], [4.267, 2.653, 1.325], [8.882, 8.968, 6.668], [4.676, 7.0, 4.767], [5.822, 7.257, 9.042], [3.046, 4.84, 9.522]], "La": [[9.266, 8.605, 0.336], [2.763, 7.831, 8.134], [4.92, 9.829, 5.936], [0.918, 8.328, 3.838], [0.415, 1.24, 2.858], [6.975, 3.0, 3.087], [2.503, 4.79, 2.833], [5.181, 7.516, 1.761], [8.103, 1.654, 6.319], [5.824, 10.51, 10.099], [1.032, 3.92, 6.237], [6.32, 4.062, 9.874], [7.867, 9.381, 3.79], [10.457, 4.346, 10.227], [1.77, 1.16, 9.359]], "O": [[6.138, 5.89, 4.059], [4.991, 8.609, 8.199], [7.342, 9.761, 6.287], [5.297, 5.915, 6.312], [0.775, 1.765, 7.085], [6.725, 5.218, 1.295], [0.523, 5.347, 4.298], [6.48, 8.23, 10.383], [7.343, 1.1, 4.361], [5.839, 2.199, 0.73], [2.193, 9.881, 2.582], [2.639, 5.441, 7.663], [9.881, 9.551, 2.425], [8.688, 1.807, 1.941], [9.025, 7.742, 7.914], [1.815, 3.448, 9.234], [1.789, 10.006, 7.465], [5.586, 8.473, 4.204], [3.747, 4.074, 0.449], [3.48, 7.915, 5.842], [4.857, 9.942, 1.666], [9.634, 5.074, 7.987], [4.607, 5.976, 9.36], [7.77, 7.531, 2.174], [1.179, 7.032, 1.876], [0.274, 3.876, 2.126], [3.364, 4.047, 5.429], [4.572, 3.597, 8.032], [3.315, 7.94, 0.318], [9.142, 6.106, 0.53], [1.917, 2.592, 4.082], [3.125, 1.301, 1.314], [9.78, 10.428, 7.126], [6.388, 1.715, 7.981], [9.495, 8.433, 5.113], [0.859, 8.421, 10.154], [1.798, 5.968, 10.2], [7.951, 6.063, 6.145], [8.457, 2.917, 10.116], [4.056, 1.052, 8.744], [0.741, 0.002, 4.982], [8.173, 0.194, 10.463], [9.711, 3.136, 4.485], [10.541, 1.481, 0.17], [4.025, 0.669, 3.843], [7.159, 6.082, 8.629], [3.608, 6.649, 3.397], [4.451, 3.155, 3.037], [4.357, 1.688, 6.154], [6.85, 3.729, 5.51], [8.693, 5.065, 2.985]], "Si": [[8.895, 1.579, 0.348], [10.101, 4.365, 3.483], [8.51, 6.209, 7.689], [6.66, 5.332, 5.473], [1.794, 7.414, 0.435], [4.819, 2.014, 7.675], [8.08, 5.996, 1.751], [0.674, 0.195, 6.575], [3.577, 0.062, 2.386]]}}, "run_times": ["a learned potential's quench at 7 K/ps in LAMMPS, 4 melts to a run, 4 runs (399 to 404 atoms): 3,687 to 3,873 s each on 4 vCPUs (Intel Xeon).", "a learned potential's quench of 6 small cells in LAMMPS (79 atoms): 157 s on 4 vCPUs (AMD EPYC).", "r²SCAN relaxation, 6 runs (79 to 82 atoms): 35 to 109 s each on 16 vCPUs (AMD EPYC, Intel Xeon).", "r²SCAN single point, 6 runs (79 to 82 atoms): 6 to 12 s each on 16 vCPUs (AMD EPYC).", "HSE06 single point, 6 runs (79 to 82 atoms): 14 to 19 s each on 16 vCPUs (AMD EPYC)."]}